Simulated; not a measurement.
{"title": "Ordered monolayers of R–NH₂ (R = dodecyl) on bare rutile TiO₂(110)", "method": "Plane-wave PAW DFT in VASP 6.6.1, at 0 K with no vibrations. rev-vdW-DF2 relaxed the structures, and r²SCAN+rVV10, optB88-vdW and BEEF-vdW are single points on those. The three vdW-DFs use VASP's recommended PAW datasets at 500 eV, and r²SCAN+rVV10 harder ones at 600 eV. The single points have real-space projectors, a dipole correction and on a metal a finer mesh of k-points than the relaxations. Smearing is Gaussian, of 0.15 eV on a metal and otherwise 0.03, and energies are extrapolated to none. At each density, rigid molecules with extended chains were packed from random starts, the learned potential PET-MAD-S with D3 relaxed and varied the best of those, and DFT relaxed the lowest few. The free molecule is the lowest of up to four conformers, with its chain extended. A second search on the potential began from the lowest arrangements of the heads and their protons that it had found with ethyl tails.", "known_errors": "This kind of calculation missed our marks against measured monolayers, each of which was compared at its measured density, or else at the one with the lowest energy per molecule. For 33 layers the change of work function was off by 0.5 to 0.6 eV (69 to 87%, by the functional), mostly too negative, which is about as poor as guessing one value. Only 8 of those were measured from a clean face, and there rev-vdW-DF2 was off by 0.4 eV (56%). The tilts of 22 were off by 23° (109%), mostly too large. The thicknesses of 13 were off by 18%, and the densities of 18 by 19%, both mostly too small. The energies are unchecked. A second, harder search of 55 random layers found a packing over 0.1 eV lower for 3 of them, by up to 0.3 eV (16%). It moved their changes of work function, which depend strongly on the packing, by about 0.14 eV (12%) on average, and by up to 1.6 eV. Finer k-points moved 16 layers' energies by at most 0.02 eV (0.3% on average). The layer is a perfect crystal with at most three molecules in its cell, on a flat face. So small a cell can space the heads unevenly, which overstates a layer's crowding. A real layer has disordered chains, domains and pinholes, and may rebuild the face, as thiolates do on Cu, Ag and Au by binding adatoms. The search started from the stated form of the head, with acidic protons free to move, so another form may be lower. No barrier to forming the layer, or to its falling apart, was calculated. The energies leave out the entropy that a gas loses on binding, and any solvent, so they don't by themselves say which density forms. ", "face": {"name": "bare rutile TiO₂(110)", "made": "The slab was cut from the bulk crystal, with 3 trilayers, of which the lowest is held. Its back has split water, which stands in for the crystal below. It keeps the lattice constants of r²SCAN+rVV10, and was relaxed again in each layer's own cell.", "caveat": "Binding on this face swings with the number of layers. On the bare slab, split water is bound about 0.1 eV (8%) more strongly than the mean for six and seven layers, and NH₃ within 2% of it. The slab's highest filled level lies in its lower half, about 0.3 eV inside the upper half's gap."}, "molecule": {"formula": "C₁₂H₂₇N", "smiles": "NCCCCCCCCCCCC", "R": "dodecyl"}, "equation": "R–NH₂ → RNH₂*", "notation": "* marks what is on the face, and a negative energy is downhill from the clean face and the gas. A tilt is from the face's normal, and the thickness runs from the clean face's highest atom to each molecule's highest, both other than H, and is averaged over the cell's molecules. The change of work function is that of the vacuum level over the face, against that under the slab. It leaves out band bending.", "layers": [{"molecules_per_nm²": 5.23, "area_per_molecule_Å²": 19.1, "molecules_in_the_cell": 2, "k_points": "3×3", "energy_of_the_equation_per_molecule_eV": {"rev-vdW-DF2": -1.9, "r²SCAN+rVV10": -1.97, "optB88-vdW": -2.39, "BEEF-vdW": -1.47}, "energy_per_area_in_rev-vdW-DF2_eV_per_nm²": -9.9, "change_of_work_function_eV": {"rev-vdW-DF2": -1.78, "r²SCAN+rVV10": -1.79, "optB88-vdW": -1.78, "BEEF-vdW": -1.74}, "tilt_of_each_tail_degrees": [24, 25], "thickness_Å": 15.4, "gauche_bonds_within_the_cell's_tails": 0, "each_molecule's_bonds_to_the_face_Å": ["N–Ti 2.25", "none"], "packings_relaxed_with_the_potential": 236, "DFT's_other_packings_above_it_eV_per_molecule": [0.12, 0.14], "notes_on_the_results": {"doubts": ["Not every molecule has a bond to the face, going by distances."]}}, {"molecules_per_nm²": 3.49, "area_per_molecule_Å²": 28.7, "molecules_in_the_cell": 2, "k_points": "2×3", "energy_of_the_equation_per_molecule_eV": {"rev-vdW-DF2": -2.09, "r²SCAN+rVV10": -2.27, "optB88-vdW": -2.6, "BEEF-vdW": -1.34}, "energy_per_area_in_rev-vdW-DF2_eV_per_nm²": -7.3, "change_of_work_function_eV": {"rev-vdW-DF2": -2.14, "r²SCAN+rVV10": -2.17, "optB88-vdW": -2.14, "BEEF-vdW": -2.12}, "tilt_of_each_tail_degrees": [56, 56], "thickness_Å": 9.7, "gauche_bonds_within_the_cell's_tails": 0, "each_molecule's_bonds_to_the_face_Å": ["N–Ti 2.35", "N–Ti 2.30"], "packings_relaxed_with_the_potential": 236, "DFT's_other_packings_above_it_eV_per_molecule": [0.01, 0.25]}, {"molecules_per_nm²": 2.61, "area_per_molecule_Å²": 38.3, "molecules_in_the_cell": 1, "k_points": "3×3", "energy_of_the_equation_per_molecule_eV": {"rev-vdW-DF2": -2.28, "r²SCAN+rVV10": -2.43, "optB88-vdW": -2.78, "BEEF-vdW": -1.75}, "energy_per_area_in_rev-vdW-DF2_eV_per_nm²": -6.0, "change_of_work_function_eV": {"rev-vdW-DF2": -1.86, "r²SCAN+rVV10": -1.9, "optB88-vdW": -1.87, "BEEF-vdW": -1.84}, "tilt_of_each_tail_degrees": [63], "thickness_Å": 7.8, "gauche_bonds_within_the_cell's_tails": 0, "each_molecule's_bonds_to_the_face_Å": ["N–Ti 2.29"], "packings_relaxed_with_the_potential": 239, "DFT's_other_packings_above_it_eV_per_molecule": [0.05, 0.06]}], "between_the_densities": {"molecules_per_nm²_with_the_lowest_energy_per_molecule": {"rev-vdW-DF2": 2.61, "r²SCAN+rVV10": 2.61, "optB88-vdW": 2.61, "BEEF-vdW": 2.61}, "one_density_is_within_0.05_eV_of_the_lowest_in_every_method": true, "energy_of_each_added_molecule_eV": {"from 2.61 to 3.49 per nm²": {"rev-vdW-DF2": -1.5, "r²SCAN+rVV10": -1.8, "optB88-vdW": -2.0, "BEEF-vdW": -0.1}, "from 3.49 to 5.23 per nm²": {"rev-vdW-DF2": -1.5, "r²SCAN+rVV10": -1.4, "optB88-vdW": -2.0, "BEEF-vdW": -1.7}}, "note": "An added molecule's energy is a small difference between two layers, which magnifies their errors several times."}, "structure_of_one_layer": {"molecules_per_nm²": 3.49, "cell_Å": [[7.142, 5.23, 0.0], [-3.83, 5.23, 0.0], [0.0, 0.0, 48.0]], "atoms_Å": ["O 3.42 10.30 1.39 held", "H -3.14 5.73 1.00 held", "O -1.92 2.62 2.00 held", "H 4.75 8.48 1.43 held", "Ti 0.00 0.00 3.27 held", "Ti -0.72 3.49 3.27 held", "O 0.44 1.90 3.27 held", "O -1.89 5.08 3.27 held", "O -1.92 2.62 4.54 held", "O -3.79 5.20 5.30", "Ti -1.88 2.58 6.67", "Ti -2.58 6.09 6.47", "O -1.46 4.50 6.59", "O 0.06 2.44 6.53", "O -3.83 5.25 7.81", "O -1.85 2.54 8.55", "Ti -3.79 5.21 9.59", "Ti -0.67 3.43 9.98", "O 0.50 1.81 10.04", "O -1.90 5.02 9.85", "O -1.89 2.62 11.13", "O -1.35 6.81 1.39 held", "H -0.76 7.48 1.00 held", "O 0.47 4.36 2.00 held", "H -0.01 5.00 1.43 held", "Ti 2.38 1.74 3.27 held", "Ti 1.66 5.23 3.27 held", "O 2.82 3.64 3.27 held", "O 0.49 6.82 3.27 held", "O 0.47 4.36 4.54 held", "O -1.40 6.97 5.33", "Ti 0.50 4.33 6.67", "Ti -0.22 7.82 6.61", "O 0.92 6.25 6.61", "O 2.44 4.18 6.56", "O -1.45 6.97 7.91", "O 0.53 4.29 8.56", "Ti -1.39 6.92 9.81", "Ti 1.69 5.21 10.01", "O 2.87 3.57 10.08", "O 0.52 6.82 9.94", "O 0.46 4.37 11.12", "O 1.03 8.56 1.39 held", "H 1.62 9.22 1.00 held", "O 2.85 6.10 2.00 held", "H 2.37 6.74 1.43 held", "Ti 4.76 3.49 3.27 held", "Ti 4.04 6.97 3.27 held", "O 5.20 5.38 3.27 held", "O 2.87 8.56 3.27 held", "O 2.85 6.10 4.54 held", "O 0.94 8.67 5.32", "Ti 2.88 6.08 6.69", "Ti 2.13 9.55 6.46", "O 3.30 7.99 6.60", "O 4.81 5.92 6.53", "O 0.95 8.73 7.90", "O 2.89 6.04 8.57", "Ti 0.97 8.73 9.81", "Ti 4.08 6.97 10.01", "O 5.27 5.35 9.99", "O 2.92 8.59 9.90", "O 2.85 6.13 11.14", "N -1.37 6.41 12.10", "C -2.40 6.95 13.03", "C -1.97 8.29 13.60", "C -3.07 8.96 14.41", "C -2.64 10.32 14.96", "C -3.71 10.98 15.82", "C -3.28 12.32 16.42", "C -4.35 12.98 17.28", "C -3.93 14.31 17.88", "C -5.01 14.95 18.75", "C -4.60 16.29 19.36", "C -5.72 16.95 20.18", "C -5.30 18.29 20.79", "H -1.50 5.40 11.98", "H -0.44 6.48 12.52", "H -3.33 7.07 12.47", "H -2.59 6.23 13.86", "H -1.07 8.15 14.23", "H -1.69 8.96 12.76", "H -3.96 9.08 13.76", "H -3.37 8.31 15.25", "H -1.72 10.21 15.55", "H -2.37 10.99 14.11", "H -3.99 10.29 16.65", "H -4.64 11.12 15.23", "H -2.98 13.01 15.60", "H -2.36 12.17 17.02", "H -5.27 13.13 16.67", "H -4.65 12.29 18.09", "H -3.64 15.01 17.07", "H -3.01 14.17 18.48", "H -5.92 15.09 18.14", "H -5.29 14.25 19.55", "H -4.29 16.98 18.56", "H -3.71 16.15 20.00", "H -6.60 17.09 19.54", "H -6.03 16.26 20.99", "H -4.98 19.00 20.01", "H -6.14 18.76 21.34", "H -4.46 18.17 21.49", "N 5.12 3.36 12.09", "C 5.75 4.47 12.86", "C 4.71 5.21 13.70", "C 5.20 6.53 14.29", "C 4.11 7.22 15.13", "C 4.52 8.58 15.69", "C 3.44 9.25 16.54", "C 3.85 10.60 17.13", "C 2.77 11.26 17.98", "C 3.19 12.61 18.56", "C 2.12 13.27 19.43", "C 2.57 14.62 19.99", "C 1.52 15.33 20.85", "H 4.21 3.14 12.51", "H 5.70 2.51 12.09", "H 6.56 4.06 13.50", "H 6.21 5.18 12.16", "H 3.84 5.41 13.06", "H 4.37 4.54 14.52", "H 6.10 6.38 14.91", "H 5.49 7.20 13.46", "H 3.20 7.34 14.50", "H 3.81 6.56 15.96", "H 4.79 9.25 14.85", "H 5.44 8.47 16.29", "H 3.16 8.56 17.37", "H 2.52 9.38 15.94", "H 4.77 10.47 17.73", "H 4.13 11.28 16.30", "H 2.48 10.58 18.80", "H 1.85 11.39 17.37", "H 4.11 12.47 19.17", "H 3.47 13.29 17.74", "H 1.84 12.60 20.26", "H 1.19 13.41 18.83", "H 3.48 14.47 20.58", "H 2.86 15.28 19.15", "H 1.25 14.72 21.73", "H 1.89 16.30 21.20", "H 0.59 15.51 20.28"]}, "run_times": ["rev-vdW-DF2 relaxation of a molecule in VASP, with the learned potential PET-MAD-S choosing the steps, 2 runs (40 atoms): 335 to 375 s each on 32 vCPUs (AMD EPYC).", "single points of a molecule in VASP, in rev-vdW-DF2, optB88-vdW, BEEF-vdW (40 atoms): 439 s on 32 vCPUs (AMD EPYC).", "single points of a molecule in VASP, in r²SCAN+rVV10 (40 atoms): 391 s on 32 vCPUs (AMD EPYC).", "search over packings with the learned potential PET-MAD-S and D3, 12 runs (62 to 143 atoms): 299 to 754 s each on 32 vCPUs (AMD EPYC, Intel Xeon).", "rev-vdW-DF2 relaxation in VASP, with the learned potential PET-MAD-S choosing the steps, 12 runs (63 to 143 atoms): 418 to 1,243 s each on 32 vCPUs (AMD EPYC, Intel Xeon).", "rev-vdW-DF2 relaxation in VASP, with the learned potential PET-MAD-S choosing the steps, 4 runs (42 atoms): 469 to 1,228 s each on 16 vCPUs (AMD EPYC, Intel Xeon).", "single points in VASP, in rev-vdW-DF2, optB88-vdW, BEEF-vdW, 4 runs (63 to 143 atoms): 594 to 1,157 s each on 32 vCPUs (AMD EPYC, Intel Xeon).", "single points in VASP, in r²SCAN+rVV10, 6 runs (42 to 143 atoms): 689 to 1,708 s each on 32 vCPUs (AMD EPYC, Intel Xeon).", "single points in VASP, in rev-vdW-DF2, with spin, 3 runs (82 to 143 atoms): 634 to 692 s each on 32 vCPUs (AMD EPYC, Intel Xeon).", "single points in VASP, in rev-vdW-DF2, optB88-vdW, BEEF-vdW, 2 runs (42 atoms): 888 to 928 s each on 16 vCPUs (AMD EPYC, Intel Xeon).", "search over packings with the learned potential PET-MAD-S and D3, 6 runs (52 to 82 atoms): 216 to 529 s each on 16 vCPUs (AMD EPYC, Intel Xeon)."]}